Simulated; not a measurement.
{"formula": "LiZr2N3", "space_group": "Immm", "property": "effective masses", "method": {"name": "r²SCAN without spin–orbit coupling or phonons, as the bare bands' conductivity masses, averaged over each edge's carriers at 300 K", "program": "The DFT code and BoltzTraP2 26.3.1", "known_error": "In our tests against HSE06 with spin–orbit coupling, r²SCAN's mean masses were 8% off for the electrons of 12 semiconductors and 13% off for the holes of nine, which were mostly too light."}, "notes": ["A carrier's mass is the harmonic mean over directions.", "The distance to the next band is the least at one k-point, among the states within 0.1 eV of the edge.", "Coordinates of k are in the reciprocal axes of the conventional cell."], "values": {"electron_mass_mₑ": 0.39, "electron_masses_by_direction_mₑ": {"along a": 0.23, "along c": 0.39, "along b": 1.2}, "electron_density_of_states_mass_mₑ": 0.47, "effective_density_of_conduction_states_at_300_K_per_cm3": 8.1e+18, "conduction_bottom_at": "zone-boundary point k = (0, 0, 1)", "distance_to_the_next_conduction_band_eV": 1.7, "hole_mass_mₑ": 0.46, "hole_masses_by_direction_mₑ": {"along b": 0.19, "along a": 0.87, "along c": 11}, "hole_density_of_states_mass_mₑ": 1.1, "effective_density_of_valence_states_at_300_K_per_cm3": 3.1e+19, "valence_top_at": "Γ", "distance_to_the_next_valence_band_eV": 0.05}, "structure": {"cell": {"a": 3.249, "b": 4.366, "c": 9.905}, "sites": [["Li", "2a", 0, 0, 0], ["Zr", "4i", 0, 0, 0.3388], ["N", "2d", 0.5, 0, 0.5], ["N", "4j", 0.5, 0, 0.1904]], "relaxed_in": "r²SCAN", "starting_structure": "a guess, made by putting other elements into another crystal's structure, and relaxing or resizing it with learned potentials"}, "ground_state": {"method": "r²SCAN", "program": "dft", "energy_above_hull_meV_per_atom": 0, "magnetic_order": "none"}, "notes_on_the_results": {"notes": ["The remaining notes are on the crystal's structure and ground state.", "At its size, the gap in r²SCAN is typically 20 to 40% too narrow, by our tests, and can be under half the real one."]}, "run_times": {"this_property": ["r²SCAN single point with band energies, 5 runs (6 atoms, 144 k-points): from 6 s (bands at 162 k-points) to 10 s (bands at 250 k-points) on 4 vCPUs, summing to 37 s.", "BoltzTraP2, band interpolation and Boltzmann transport (6 atoms, 4 bands, 650 irreducible k-points): 15 s on 4 vCPUs (AMD EPYC).", "Together these used 3.5 vCPU-minutes."]}}